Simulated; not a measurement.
{"material": "Fm-3m NiSi₂(110) on Pm-3m BaSnO₃(100)", "family": "metals on semiconductors and insulators", "design": {"substrate": "BaSnO3", "film": "NiSi2", "fit": 1}, "method": "One abrupt interface between two stoichiometric slabs in vacuum, at 0 K, with the film strained to the substrate. Indices are on the axes of each space group's standard setting. Each crystal was relaxed beforehand in r²SCAN+rVV10 in VASP. The learned potential PET-MAD ranked its faces and endings, and with D3 chose the arrangement, and but for magnetic metals and some other magnets set the film's thinning and inner displacements and each slab's far face, which DFT holds as they are. r²SCAN+rVV10 in our DFT code (PAW, 480 eV, dipole correction) relaxed up to 6 Å on each side of the interface, and the same atoms of each slab alone, for up to three pairs of endings. The values are those of the pair with the highest work of separation less the cost of its two cuts, which is the potential's less what the bare slabs gain in DFT. Band edges are those of the unstrained bulk crystals in HSE06, plus any spin–orbit shift from r²SCAN in VASP, lined up by the atoms' potentials in each slab's middle, and followed to the interface along any field there.", "check_against_measurements": {"summary": "The barriers were compared with published measurements on 249 pairs, whatever face was measured and with a pair's two barriers related by its measured gap, and were 0.45 eV off for electrons and 0.53 for holes (root mean square), with the largest misses on wide gaps. Their differences between two substrates under one metal beat predicting none, though for electrons only narrowly without the gaps of over 5 eV, but those between two metals on one substrate didn't: they were 0.44 eV off against 0.38, though 70% of those measured at 0.2 eV or more had the right sign. The works were compared with those of 62 pairs, mostly from liquid drops on ceramics or glass and then raised by 28% (the median by which the solid metals' calculated surface energies exceed their liquids' measured surface tensions), and were 0.76 J/m² too high on average, most of all on nitrides, SiC and diamond, and their differences were worse than predicting none (1.04 against 0.54 J/m²). The dipole is unchecked. Where two metals' barriers were calculated to differ by 0.65 eV or more, the measured difference was typically a third of that, so a ranking of metals is the calculation's, and may not hold in real contacts. The 25 electron barriers that were calculated at 0.6 eV or less, with 1.5 eV or more for holes, were 0.5 eV too low on average. About a fifth of the library was added after this comparison: most of its magnets, ordered alloys and semimetals, every crystal of over 24 atoms, and those with Pr, Nd or a noble gas. Eleven electron barriers with those metals, seven of them Cr's, were then 0.77 eV off, or 0.43 without Cr on BN, which was 2.2 eV too low. Three more were stopped unfinished.", "properties": {"electron barrier": {"bar": "missed, with an error in a change of substrate of 0.63 eV, against a bar of 0.40 and 1.31 for predicting no change", "least_change_taken_as_resolved": "0.65 eV"}, "hole barrier": {"bar": "missed, with an error in a change of substrate of 0.80 eV, against a bar of 0.40 and 1.71 for predicting no change", "least_change_taken_as_resolved": "0.8 eV"}}, "failed": {"a barrier's change between two metals on one substrate": "an error of 0.44 eV, against a bar of 0.40 and 0.38 for predicting no change", "work of separation": "an error in a change of 1.04 J/m², against a bar of 0.45 and 0.54 for predicting no change"}}, "known_limit": "Against measurements of liquid metals on crystals with a gap, this method's works of separation did worse than predicting no change. They are those of ideal, clean faces, and can be many times the measured ones, above all on diamond, SiC and nitrides.", "warnings": ["Nothing tests how far the two crystals would react in time, or whether this interface could be grown. Other faces, endings or oxygen contents can give very different values."], "caution": "Some of these results are doubtful; see the notes after them.", "substrate": {"formula": "BaSnO3", "space_group": "Pm-3m", "lattice_lengths_A": [4.123, 4.123, 4.123], "face": "(100)", "cells_in_the_ending": 1, "outer_planes_before_relaxing": "SnO₂, BaO at 2.1 Å", "on_the_relaxed_bare_face": "each element's outermost atom lies at a depth of 0.0 Å for O, 0.0 Å for Sn and 2.0 Å for Ba", "hse06_gap_eV": 2.58, "r2scan_rvv10_gap_without_spin_orbit_coupling_eV": 1.63, "spin_orbit_coupling_included": true, "bare_ionisation_energy_eV": 6.92, "bare_electron_affinity_eV": 4.33}, "film": {"formula": "NiSi2", "space_group": "Fm-3m", "lattice_lengths_A": [5.375, 5.375, 5.375], "face": "(110)", "cells_in_the_ending": 1, "outer_planes_before_relaxing": "NiSi₂, NiSi₂ at 1.9 Å", "on_the_relaxed_bare_face": "each element's outermost atom lies at a depth of 0.0 Å for Si and 0.1 Å for Ni", "note": "The lattice lengths are the unstrained crystal's, and the bare levels the strained film's.", "bare_work_function_eV": 4.7}, "fit": "5 cells of NiSi₂(110) on 6 of BaSnO₃(100), with [1-11] along [012], in 102.0 Å² and 255 atoms; the film is strained by +2.9% and −3.0% in the plane and +0.1% along its normal", "values": {"electron_barrier_eV": -0.04, "hole_barrier_eV": 2.63, "work_of_separation_J_per_m2": 1.42, "shortest_distance_across_A": 1.69, "interface_dipole_eV": 0.41}, "standard_errors": {"electron_barrier_eV": 0.2, "hole_barrier_eV": 0.2, "interface_dipole_eV": 0.2}, "definitions": {"electron_barrier_eV": "The substrate's conduction edge less the Fermi level.", "hole_barrier_eV": "The Fermi level less the substrate's valence edge.", "work_of_separation_J_per_m2": "The energy to part the interface into two relaxed slabs, with the film still strained.", "shortest_distance_across_A": "The shortest distance between an atom of the substrate and one of the film.", "interface_dipole_eV": "How far joining raises the film's levels against the substrate's, from where a common vacuum level puts them.", "standard_errors": "Rough allowances for tied endings, a field in a slab, charge in r²SCAN's bands or a semimetal's gap on the k-mesh. They aren't statistical, and leave out the method's own error."}, "search": ["the learned potential PET-MAD, with D3's dispersion, relaxed 32 placings of 2 pairs of endings, and has a work of separation of 1.50 J/m² for this one", "BaSnO₃ ends, before relaxing and in one cell of its face, in SnO₂, BaO at 2.1 Å", "NiSi₂ ends, before relaxing and in one cell of its face, in NiSi₂, NiSi₂ at 1.9 Å"], "other_endings": ["in the same DFT with BaSnO₃ ending in BaO, SnO₂ at 2.1 Å, which ranks 0.58 J/m² behind: electron barrier −0.12 eV, hole barrier 2.70 eV, dipole +2.48 eV and work of separation 0.85 J/m², with a bare ionisation energy of 4.93 eV for BaSnO₃ and Si–O nearest across (its joined cell's furthest atom, of Si, moved 1.05 Å; less sure, for charge in r²SCAN's own bands, a negative barrier and states deep in a bare slab's gap)"], "bonding": "shortest distance across 1.69 Å (Si–O, the film's atom first); contacts within 1.17 times their covalent radii and 0.7 Å of both atoms' shortest: Si–O 3.9 per nm² at 1.69–1.73 Å, Ni–O 2.0 per nm² at 2.17–2.22 Å, Ni–Sn 2.0 per nm² at 2.53 Å, Si–Sn 3.9 per nm² at 2.68–2.75 Å", "structure": {"cell_A": [[4.123, 8.247, 0.0], [-8.247, 8.247, 0.0], [0.0, 0.0, 46.08]], "symbols": "Ba O Sn O O Ba O Sn O O Ba O Sn O O Ba O Sn O O Ba O Sn O O Ba O Sn O O Ba O Sn O O Ba O Sn O O Ba O Sn O O Ba O Sn O O Ba O Sn O O Ba O Sn O O Ba O Sn O O Ba O Sn O O Ba O Sn O O Ba O Sn O O Ba O Sn O O Ba O Sn O O Ba O Sn O O Ba O Sn O O Ba O Sn O O Ba O Sn O O Ba O Sn O O Ba O Sn O O Ba O Sn O O Ba O Sn O O Ba O Sn O O Ba O Sn O O Ba O Sn O O Ba O Sn O O Ni Si Si Ni Si Si Ni Si Si Ni Si Si Ni Si Si Ni Si Si Ni Si Si Ni Si Si Ni Si Si Ni Si Si Ni Si Si Ni Si Si Ni Si Si Ni Si Si Ni Si Si Ni Si Si Ni Si Si Ni Si Si Ni Si Si Ni Si Si Ni Si Si Ni Si Si Ni Si Si Ni Si Si Ni Si Si Ni Si Si Ni Si Si Ni Si Si Ni Si Si Ni Si Si Ni Si Si Ni Si Si Ni Si Si Ni Si Si Ni Si Si", "substrate_atoms": 150, "positions_from_the_learned_potential_A": [[-4.12, 4.12, 6.95], [-2.06, 6.18, 6.83], [-2.06, 6.18, 8.87], [-4.12, 6.18, 8.89], [-2.06, 4.12, 8.89], [-0.0, 12.37, 10.96], [-2.06, 6.19, 10.94], [-2.06, 6.18, 13.0], [-4.12, 6.18, 13.0], [-2.06, 4.12, 13.0], [-4.12, 4.12, 15.06], [-2.06, 6.18, 15.06], [-2.06, 6.18, 17.12], [-4.12, 6.18, 17.12], [-2.06, 4.12, 17.12], [-4.12, 4.12, 19.18], [-2.06, 6.18, 19.18], [-2.06, 6.2, 21.23], [-4.14, 6.2, 21.26], [-2.06, 4.13, 21.25], [-4.07, 4.18, 23.22], [-2.14, 6.23, 23.3], [-2.04, 6.17, 25.39], [-4.01, 6.29, 25.16], [-2.07, 4.13, 25.59], [-4.12, 8.25, 6.95], [-2.06, 10.31, 6.83], [-2.06, 10.31, 8.87], [-4.12, 10.31, 8.89], [-2.06, 8.24, 8.89], [-4.13, 8.24, 10.96], [-2.06, 10.31, 10.94], [-2.06, 10.31, 13.0], [-4.12, 10.31, 13.0], [-2.06, 8.25, 13.0], [-4.12, 8.25, 15.06], [-2.06, 10.31, 15.06], [-2.06, 10.31, 17.12], [-4.12, 10.31, 17.12], [-2.06, 8.25, 17.12], [-4.12, 8.25, 19.18], [-2.06, 10.31, 19.18], [-2.07, 10.31, 21.24], [-4.11, 10.33, 21.24], [-2.04, 8.26, 21.24], [-4.15, 8.25, 23.25], [-2.22, 10.16, 23.43], [-1.8, 10.53, 25.39], [-4.14, 10.58, 25.72], [-2.1, 8.32, 26.02], [-4.12, 12.37, 6.95], [-2.06, 14.43, 6.83], [-2.06, 14.43, 8.87], [-4.12, 14.43, 8.89], [-2.06, 12.37, 8.89], [-4.13, 12.37, 10.96], [-2.06, 14.43, 10.94], [-2.06, 14.43, 13.0], [-4.12, 14.43, 13.0], [-2.06, 12.37, 13.0], [-4.12, 12.37, 15.06], [-2.06, 14.43, 15.06], [-2.06, 14.43, 17.12], [-4.12, 14.43, 17.12], [-2.06, 12.37, 17.12], [-4.12, 12.37, 19.18], [-2.06, 14.43, 19.18], [-2.07, 14.43, 21.24], [-4.13, 14.41, 21.24], [-2.04, 12.36, 21.32], [-4.12, 12.36, 23.3], [-2.19, 14.5, 23.33], [-6.0, 6.22, 25.38], [-3.85, 14.28, 26.42], [-2.0, 12.5, 25.04], [-8.25, 8.25, 6.95], [-6.19, 10.31, 6.83], [-6.19, 10.31, 8.87], [0.0, 2.06, 8.89], [-6.18, 8.24, 8.89], [4.12, 8.24, 10.96], [-6.19, 10.31, 10.94], [-6.18, 10.31, 13.0], [-0.0, 2.06, 13.0], [-6.18, 8.25, 13.0], [0.0, 0.0, 15.06], [-6.18, 10.31, 15.06], [-6.18, 10.31, 17.12], [-0.0, 2.06, 17.12], [-6.18, 8.25, 17.12], [0.0, 0.0, 19.18], [-6.18, 10.31, 19.18], [-6.17, 10.3, 21.23], [0.01, 2.05, 21.24], [-6.18, 8.25, 21.23], [-8.22, 8.26, 23.25], [-6.08, 10.24, 23.3], [-6.33, 10.27, 25.33], [-0.1, 1.99, 25.17], [-6.21, 8.23, 25.19], [0.0, 4.12, 6.95], [2.06, 6.18, 6.83], [2.06, 6.18, 8.87], [0.0, 6.18, 8.89], [-6.18, 12.37, 8.89], [-0.0, 4.12, 10.96], [2.06, 6.19, 10.94], [2.06, 6.18, 13.0], [0.0, 6.18, 13.0], [2.06, 4.12, 13.0], [-0.0, 4.12, 15.06], [2.06, 6.18, 15.06], [2.06, 6.18, 17.12], [0.0, 6.18, 17.12], [2.06, 4.12, 17.12], [-0.0, 4.12, 19.18], [2.06, 6.18, 19.18], [2.08, 6.18, 21.25], [0.02, 6.17, 21.3], [2.05, 4.14, 21.33], [-0.05, 4.06, 23.22], [2.29, 6.34, 23.52], [1.74, 5.96, 25.45], [-0.11, 6.28, 24.87], [2.0, 4.02, 25.04], [0.0, 8.25, 6.95], [2.06, 10.31, 6.83], [2.06, 10.31, 8.87], [0.0, 10.31, 8.89], [2.06, 8.24, 8.89], [-0.0, 8.24, 10.96], [2.06, 10.31, 10.94], [-2.06, 2.06, 13.0], [0.0, 10.31, 13.0], [2.06, 8.25, 13.0], [-0.0, 8.25, 15.06], [-2.06, 2.06, 15.06], [-2.06, 2.06, 17.12], [0.0, 10.31, 17.12], [2.06, 8.25, 17.12], [-0.0, 8.25, 19.18], [-2.06, 2.06, 19.18], [2.06, 10.3, 21.23], [-0.01, 10.33, 21.28], [2.05, 8.23, 21.26], [0.0, 8.26, 23.17], [-1.99, 2.03, 23.31], [-2.08, 2.09, 25.39], [0.1, 10.22, 24.9], [2.1, 8.21, 26.02], [-2.08, 4.13, 39.15], [-4.4, 4.66, 39.25], [-5.53, 6.91, 39.25], [-4.97, 5.78, 37.2], [-3.94, 7.86, 37.36], [-2.69, 5.36, 37.36], [-2.08, 4.13, 35.42], [-4.35, 4.55, 35.41], [-5.58, 7.01, 35.41], [-4.97, 5.78, 33.54], [-3.95, 7.86, 33.54], [-2.69, 5.34, 33.54], [-2.08, 4.13, 31.62], [-4.35, 4.5, 31.7], [-5.59, 7.01, 31.67], [-4.92, 5.73, 29.94], [-3.92, 7.8, 29.8], [-2.67, 5.33, 29.69], [-2.1, 4.13, 27.83], [-4.46, 4.56, 27.96], [-5.49, 6.89, 28.01], [-4.55, 9.08, 39.15], [-6.88, 9.6, 39.25], [0.24, 3.61, 39.25], [0.81, 2.48, 37.2], [1.83, 4.56, 37.36], [-5.17, 10.3, 37.36], [-4.56, 9.08, 35.42], [-6.83, 9.5, 35.41], [0.19, 3.71, 35.41], [0.8, 2.48, 33.54], [1.82, 4.56, 33.54], [-5.16, 10.29, 33.54], [-4.55, 9.08, 31.66], [-6.82, 9.5, 31.66], [0.19, 3.73, 31.68], [0.76, 2.5, 29.89], [1.85, 4.55, 29.8], [-5.18, 10.38, 29.76], [-4.61, 9.01, 28.11], [-6.86, 9.65, 27.93], [0.27, 3.71, 27.94], [1.22, 5.78, 39.15], [-1.1, 6.3, 39.25], [-2.23, 8.56, 39.25], [-1.67, 7.43, 37.2], [-0.65, 9.51, 37.36], [0.61, 7.0, 37.36], [1.22, 5.78, 35.42], [-1.05, 6.2, 35.41], [-2.29, 8.66, 35.41], [-1.67, 7.43, 33.54], [-0.65, 9.51, 33.54], [0.61, 6.99, 33.54], [1.2, 5.81, 31.67], [-1.06, 6.22, 31.62], [-2.26, 8.62, 31.61], [-1.65, 7.43, 29.69], [-0.71, 9.55, 29.67], [0.65, 6.98, 29.69], [1.43, 5.74, 27.94], [-0.94, 6.13, 27.9], [-2.37, 8.65, 27.66], [-1.26, 10.73, 39.15], [-3.58, 11.25, 39.25], [-4.71, 13.51, 39.25], [-4.14, 12.38, 37.2], [-3.12, 14.46, 37.36], [-1.87, 11.95, 37.36], [-1.26, 10.73, 35.42], [-3.53, 11.14, 35.41], [-4.76, 13.61, 35.41], [-4.14, 12.38, 33.54], [-3.13, 14.46, 33.54], [-1.86, 11.94, 33.54], [-1.25, 10.69, 31.67], [-3.52, 11.14, 31.66], [-4.77, 13.65, 31.69], [-4.14, 12.44, 29.93], [-3.1, 14.44, 29.74], [-1.91, 11.94, 29.78], [-1.48, 10.78, 27.92], [-3.8, 11.04, 27.32], [-4.6, 13.36, 27.65], [-3.73, 15.68, 39.15], [2.2, 7.95, 39.25], [1.07, 10.21, 39.25], [1.63, 9.08, 37.2], [-1.47, 2.91, 37.36], [-0.22, 0.41, 37.36], [-3.73, 15.67, 35.42], [2.24, 7.85, 35.41], [1.01, 10.31, 35.41], [1.63, 9.08, 33.54], [-1.48, 2.91, 33.54], [-0.22, 0.4, 33.54], [-3.74, 15.7, 31.65], [2.23, 7.88, 31.6], [1.02, 10.28, 31.62], [1.6, 9.09, 29.7], [-1.51, 2.93, 29.68], [-0.23, 0.41, 29.71], [-3.7, 15.72, 27.97], [2.27, 7.89, 27.67], [0.88, 10.37, 27.89]], "relaxed_positions_A": [[-4.12, 4.12, 6.95], [-2.06, 6.18, 6.83], [-2.06, 6.18, 8.87], [-4.12, 6.18, 8.89], [-2.06, 4.12, 8.89], [-0.0, 12.37, 10.96], [-2.06, 6.19, 10.94], [-2.06, 6.18, 13.0], [-4.12, 6.18, 13.0], [-2.06, 4.12, 13.0], [-4.12, 4.12, 15.06], [-2.06, 6.18, 15.06], [-2.06, 6.18, 17.12], [-4.12, 6.18, 17.12], [-2.06, 4.12, 17.12], [-4.12, 4.12, 19.18], [-2.06, 6.18, 19.18], [-2.06, 6.2, 21.24], [-4.14, 6.2, 21.21], [-2.06, 4.12, 21.24], [-4.08, 4.2, 23.22], [-2.13, 6.35, 23.26], [-2.04, 6.11, 25.38], [-4.02, 6.27, 25.09], [-2.07, 4.12, 25.06], [-4.12, 8.25, 6.95], [-2.06, 10.31, 6.83], [-2.06, 10.31, 8.87], [-4.12, 10.31, 8.89], [-2.06, 8.24, 8.89], [-4.13, 8.24, 10.96], [-2.06, 10.31, 10.94], [-2.06, 10.31, 13.0], [-4.12, 10.31, 13.0], [-2.06, 8.25, 13.0], [-4.12, 8.25, 15.06], [-2.06, 10.31, 15.06], [-2.06, 10.31, 17.12], [-4.12, 10.31, 17.12], [-2.06, 8.25, 17.12], [-4.12, 8.25, 19.18], [-2.06, 10.31, 19.18], [-2.08, 10.31, 21.26], [-4.12, 10.33, 21.21], [-2.04, 8.27, 21.19], [-4.16, 8.24, 23.27], [-2.28, 10.16, 23.45], [-1.78, 10.52, 25.42], [-4.28, 10.36, 26.14], [-2.06, 8.29, 26.04], [-4.12, 12.37, 6.95], [-2.06, 14.43, 6.83], [-2.06, 14.43, 8.87], [-4.12, 14.43, 8.89], [-2.06, 12.37, 8.89], [-4.13, 12.37, 10.96], [-2.06, 14.43, 10.94], [-2.06, 14.43, 13.0], [-4.12, 14.43, 13.0], [-2.06, 12.37, 13.0], [-4.12, 12.37, 15.06], [-2.06, 14.43, 15.06], [-2.06, 14.43, 17.12], [-4.12, 14.43, 17.12], [-2.06, 12.37, 17.12], [-4.12, 12.37, 19.18], [-2.06, 14.43, 19.18], [-2.08, 14.43, 21.25], [-4.13, 14.41, 21.21], [-2.06, 12.36, 21.28], [-4.13, 12.37, 23.28], [-2.19, 14.47, 23.3], [-6.01, 6.22, 25.39], [-3.99, 14.37, 26.22], [-2.09, 12.48, 25.02], [-8.25, 8.25, 6.95], [-6.19, 10.31, 6.83], [-6.19, 10.31, 8.87], [0.0, 2.06, 8.89], [-6.18, 8.24, 8.89], [4.12, 8.24, 10.96], [-6.19, 10.31, 10.94], [-6.18, 10.31, 13.0], [0.0, 2.06, 13.0], [-6.18, 8.25, 13.0], [0.0, 0.0, 15.06], [-6.18, 10.31, 15.06], [-6.18, 10.31, 17.12], [0.0, 2.06, 17.12], [-6.18, 8.25, 17.12], [0.0, 0.0, 19.18], [-6.18, 10.31, 19.18], [-6.17, 10.3, 21.24], [0.01, 2.04, 21.21], [-6.19, 8.25, 21.21], [-8.22, 8.25, 23.26], [-6.06, 10.26, 23.3], [-6.37, 10.26, 25.38], [-0.12, 1.98, 25.08], [-6.2, 8.24, 25.08], [0.0, 4.12, 6.95], [2.06, 6.18, 6.83], [2.06, 6.18, 8.87], [0.0, 6.18, 8.89], [-6.18, 12.37, 8.89], [-0.0, 4.12, 10.96], [2.06, 6.19, 10.94], [2.06, 6.18, 13.0], [0.0, 6.18, 13.0], [2.06, 4.12, 13.0], [0.0, 4.12, 15.06], [2.06, 6.18, 15.06], [2.06, 6.18, 17.12], [0.0, 6.18, 17.12], [2.06, 4.12, 17.12], [0.0, 4.12, 19.18], [2.06, 6.18, 19.18], [2.07, 6.18, 21.26], [0.02, 6.16, 21.26], [2.06, 4.13, 21.28], [-0.05, 4.05, 23.22], [2.28, 6.33, 23.46], [1.77, 5.97, 25.43], [-0.09, 6.25, 24.82], [2.07, 4.01, 25.02], [0.0, 8.25, 6.95], [2.06, 10.31, 6.83], [2.06, 10.31, 8.87], [0.0, 10.31, 8.89], [2.06, 8.24, 8.89], [-0.0, 8.24, 10.96], [2.06, 10.31, 10.94], [-2.06, 2.06, 13.0], [0.0, 10.31, 13.0], [2.06, 8.25, 13.0], [0.0, 8.25, 15.06], [-2.06, 2.06, 15.06], [-2.06, 2.06, 17.12], [0.0, 10.31, 17.12], [2.06, 8.25, 17.12], [0.0, 8.25, 19.18], [-2.06, 2.06, 19.18], [2.06, 10.29, 21.24], [-0.02, 10.33, 21.26], [2.03, 8.22, 21.19], [0.0, 8.25, 23.18], [-2.0, 1.9, 23.26], [-2.09, 2.14, 25.38], [0.08, 10.25, 24.82], [2.03, 8.22, 26.03], [-2.08, 4.14, 39.13], [-4.41, 4.66, 39.23], [-5.53, 6.92, 39.23], [-4.97, 5.79, 37.18], [-3.95, 7.86, 37.34], [-2.7, 5.36, 37.34], [-2.09, 4.14, 35.4], [-4.36, 4.55, 35.39], [-5.59, 7.02, 35.39], [-4.97, 5.78, 33.52], [-3.95, 7.87, 33.52], [-2.69, 5.35, 33.52], [-2.09, 4.14, 31.64], [-4.36, 4.55, 31.65], [-5.6, 7.01, 31.64], [-4.95, 5.79, 29.85], [-3.91, 7.86, 29.67], [-2.69, 5.34, 29.72], [-2.09, 4.13, 27.95], [-4.41, 4.57, 27.89], [-5.56, 6.96, 27.93], [-4.56, 9.09, 39.13], [-6.88, 9.61, 39.23], [0.24, 3.62, 39.23], [0.8, 2.49, 37.18], [1.82, 4.57, 37.34], [-5.17, 10.31, 37.34], [-4.56, 9.08, 35.4], [-6.83, 9.5, 35.39], [0.18, 3.72, 35.39], [0.8, 2.48, 33.52], [1.82, 4.57, 33.52], [-5.17, 10.3, 33.52], [-4.54, 9.07, 31.62], [-6.82, 9.5, 31.64], [0.18, 3.71, 31.65], [0.77, 2.48, 29.85], [1.87, 4.54, 29.76], [-5.16, 10.34, 29.69], [-4.54, 9.07, 27.94], [-6.88, 9.56, 27.92], [0.24, 3.7, 27.89], [1.21, 5.79, 39.13], [-1.11, 6.31, 39.23], [-2.24, 8.57, 39.23], [-1.67, 7.44, 37.18], [-0.65, 9.51, 37.34], [0.6, 7.01, 37.34], [1.21, 5.78, 35.4], [-1.06, 6.2, 35.39], [-2.29, 8.67, 35.39], [-1.67, 7.43, 33.52], [-0.66, 9.52, 33.52], [0.61, 7.0, 33.52], [1.19, 5.8, 31.66], [-1.07, 6.23, 31.59], [-2.27, 8.63, 31.57], [-1.63, 7.42, 29.65], [-0.71, 9.54, 29.68], [0.66, 6.97, 29.68], [1.41, 5.75, 27.92], [-0.92, 6.08, 27.87], [-2.27, 8.61, 27.68], [-1.26, 10.74, 39.13], [-3.58, 11.26, 39.23], [-4.71, 13.51, 39.23], [-4.15, 12.38, 37.18], [-3.12, 14.46, 37.34], [-1.87, 11.96, 37.34], [-1.26, 10.73, 35.4], [-3.53, 11.15, 35.39], [-4.76, 13.61, 35.39], [-4.15, 12.38, 33.52], [-3.13, 14.46, 33.52], [-1.87, 11.95, 33.52], [-1.24, 10.71, 31.66], [-3.52, 11.14, 31.64], [-4.78, 13.63, 31.64], [-4.15, 12.39, 29.89], [-3.13, 14.43, 29.7], [-1.92, 11.96, 29.76], [-1.45, 10.76, 27.92], [-3.69, 11.23, 27.52], [-4.6, 13.48, 27.57], [-3.73, 15.68, 39.13], [2.19, 7.96, 39.23], [1.06, 10.22, 39.23], [1.63, 9.09, 37.18], [-1.47, 2.92, 37.34], [-0.22, 0.41, 37.34], [-3.74, 15.68, 35.4], [2.24, 7.85, 35.39], [1.01, 10.31, 35.39], [1.62, 9.08, 33.52], [-1.48, 2.92, 33.52], [-0.22, 0.4, 33.52], [-3.75, 15.7, 31.63], [2.21, 7.88, 31.57], [1.02, 10.28, 31.59], [1.57, 9.09, 29.66], [-1.48, 2.92, 29.72], [-0.26, 0.41, 29.68], [-3.77, 15.68, 27.94], [2.22, 7.91, 27.68], [0.87, 10.42, 27.87]], "largest_force_eV_per_A": 0.05}, "notes_on_the_results": {"warnings": ["Alone, the slab of BaSnO₃ has states deep in its gap, as a face that isn't fully reconstructed does. Its bare levels, the dipole and the work may therefore be far from a real surface's, and so may the line-up where the crystals hardly bond.", "The Fermi level has reached r²SCAN's own conduction band, whose carriers hold it back, so the barriers are less sure. The edges are read just behind the relaxed atoms.", "A negative barrier's size isn't reliable, since the edges were corrected after the charge had settled, and the k-mesh misses the band's extremum. It means that there is little or no barrier, and that the other is about the gap."]}, "run_times": ["structure search with the learned potential PET-MAD and D3 (255 atoms): 462 s on 16 vCPUs (Intel Xeon).", "r²SCAN+rVV10 potentials and edges of a bulk crystal in our DFT code (5 atoms): 8 s on 16 vCPUs (AMD EPYC).", "HSE06 band edges of a bulk crystal in our DFT code (5 atoms): 6 s on 16 vCPUs (AMD EPYC).", "r²SCAN+rVV10 relaxation of a slab in our DFT code, 5 runs (105 to 255 atoms): 55 to 931 s each on 16 vCPUs (AMD EPYC, Intel Xeon).", "r²SCAN+rVV10 single point of a slab in our DFT code, 2 runs (255 atoms): 351 to 480 s each on 60 vCPUs (AMD EPYC, Intel Xeon).", "r²SCAN+rVV10 single point of a slab in our DFT code, 3 runs (105 to 150 atoms): 194 to 282 s each on 16 vCPUs (Intel Xeon)."]}